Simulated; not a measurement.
{"formula": "Y2CuSn2", "space_group": "C2/m", "property": "plasma frequency and Fermi velocity", "method": {"name": "r²SCAN", "program": "The DFT code and BoltzTraP2 26.3.1", "known_error": "In our tests on 28 metals, its plasma frequencies missed the measured ones by 13% in the median and were mostly too high, most of all in the magnets Fe and FeSn, at 1.7 and 2.6 times the measured."}, "notes": ["BoltzTraP2 interpolated the bands from 1876 irreducible k-points. The sums over the Fermi surface are at 300 K, without spin–orbit coupling. The plasma frequency is Drude's, unscreened. All electrons are taken to have one mean free path λ, which isn't calculated. Correlations that make electrons heavier are left out.", "These are the figures of the magnetic order that is given, and can change much with that order.", "The remaining notes are on the crystal's structure and ground state.", "r²SCAN can give a metal moments that are too large, or that the real one lacks, and can choose the wrong order."], "structure": {"cell": {"a": 11.1, "b": 4.438, "c": 10.863, "beta": 117.16}, "sites": [["Y", "4i", 0.0038, 0, 0.3309], ["Y", "4i", 0.1841, 0, 0.1073], ["Cu", "4i", 0.2895, 0, 0.6579], ["Sn", "4i", 0.344, 0, 0.4329], ["Sn", "4i", 0.4716, 0, 0.1198]], "relaxed_in": "r²SCAN", "starting_structure": "a guess, made by putting other elements into a known structure and scaling its cell"}, "values": {"plasma_frequency_eV": 2.51, "rms_fermi_velocity_1e5_m_per_s": 3.69, "resistivity_times_mean_free_path_1e-16_ohm_m2": 32.1, "lowest_plasma_frequency_eV": 2.35, "highest_plasma_frequency_eV": 2.78, "resistivity_times_mean_free_path_along_best_axis_1e-16_ohm_m2": 26.3, "resistivity_times_mean_free_path_along_worst_axis_1e-16_ohm_m2": 36.6, "spin_polarisation_of_current_percent": 17}, "ground_state": {"method": "r²SCAN", "program": "dft", "energy_above_hull_meV_per_atom": 58, "magnetic_order": "ferromagnetic", "kind_of_order_is_decided_in_this_method": false}, "notes_on_the_results": {"notes": ["The plasma frequency is 2.78 eV at 14° from a, 2.38 along b and 2.35 at 14° from the normal to the ab plane, with a root mean square of 2.51.", "The resistivity times λ is 26.3 × 10⁻¹⁶ Ω m² at 5° from [10−1], 35.6 along b and 36.6 at 6° from [101], with a harmonic mean of 32.1.", "The mean plasma frequency is 1.92 eV for the majority spin and 1.62 eV for the minority spin, which add in squares. In these sums the two spins have 0.17 and 0.25 states per eV and atom, with root-mean-square velocities of 4.43 and 3.08 × 10⁵ m/s. With one relaxation time, the current's spin polarisation is 17%, in favour of the majority spin."]}, "run_times": {"this_property": ["r²SCAN single point with band energies, 9 runs (10 atoms, 450 k-points, spin-polarised): from 39 s (bands at 112 k-points) to 93 s (bands at 320 k-points) on 16 vCPUs (AMD EPYC), summing to 9.6 min.", "BoltzTraP2, band interpolation and Boltzmann transport, 4 runs (10 atoms, 12 bands): from 4 s (112 irreducible k-points) to 15 s (1,876 irreducible k-points) on 4 vCPUs (AMD EPYC), summing to 31 s.", "Together these used 2.6 vCPU-hours."]}}